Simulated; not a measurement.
{"title": "Electromigration barriers: the Zr vacancy in ZrSi", "crystal": {"formula": "ZrSi", "structure": "CrB type", "space group": "Cmcm (63)", "r²SCAN conventional cell's edges in Å, and its angles": [3.769, 9.945, 3.76, 90.0, 90.0, 90.0]}, "method": "Plane-wave PAW DFT in our DFT code, in a periodic cell of 96 sites, at the perfect crystal's lattice at 0 K, with no spin–orbit coupling or zero-point energy. The learned potential PET-MAD proposed the starting structures, and gives none of the values. Structures and vibrations are r²SCAN's, without spin, with 0.25 eV of Gaussian smearing and k-points about 0.25 Å⁻¹ apart. Energies are single points on an interpolated mesh that is three times as fine, extrapolated from 0.15 eV of smearing to none, each with a search for lower electronic and magnetic states at 0.42 Å⁻¹. PBEsol and RPBE take those structures, scaled to their own volumes of the crystal. The smooth cutoff's middle is 360 eV in r²SCAN and 360 eV in the others. Each energy is corrected to zero pressure, by r²SCAN's stress and bulk modulus.", "lab_check": "This method missed its lab check. The main method differed from the measured values of 12 energies of vacancies' formation and migration by 12% on average; 5 elements' activation energies of self-diffusion by 3% on average; 5 elements' diffusion coefficients at high temperatures by a factor of 6.9 on average (all too low); 7 tracers' activation energies in compounds by 27% on average (5 too high); and 4 tracers' diffusion coefficients in compounds by a factor of 110 on average (all too low). Those are in Al, Co, Cu, Mo, MoSi2, Ni2Si, Ni3Al, NiAl, TiAl and W, and we found no firm value for Ru, Rh or Ir. Only the compounds' tracers were outside our limits. Compounds were taken as exactly stoichiometric, though a slight excess of one element can move their energies by more than these misses.", "our_tests": "In r²SCAN, in five or six crystals of high symmetry, cells of over twice the size moved 24 single defects' formation energies by 2% on average (0.13 eV at most), and 10 vacancies' barriers by 2% (0.08 eV). One of those cells' 9 searches for an interstitial missed its lowest form, by 0.2 eV. Denser k-points moved such energies by under 1% on average, and prefactors by up to threefold. A second search, on another potential, repeated 20 of 20 defects' barriers, and VASP's single points differed on 13 by under 1% on average (0.04 eV at most). A search can still miss a lower form or route. ", "about": "As this defect travels it carries 1 Zr atom the other way. A migration barrier is the highest saddle of the lowest route found on which the defect advances without end, over the lowest form that has the same atoms, which needn't lie on that route. How much it carries depends on its number too, so the activation energy adds its formation energy, with atoms taken from or given to the bulk. That is an effective energy at 300 °C, with the chemical potentials that the bulk's single defects set at the exact composition. Rates are from classical harmonic transition-state theory, with the forms in equilibrium with each other, and are poor for barriers under about 0.15 eV. All methods use r²SCAN's vibrations of all the free atoms, in which any mode under 1.0 THz counts as that, but for a saddle's unstable one. Diffusion is that of a walk on the listed hops. A hop with no prefactor of its own takes that of r²SCAN's limiting one, and a form with no vibrations of its own takes the entropy of r²SCAN's lowest. The walk's count of parallel paths can be threefold off. The temperatures stand for a working chip, an accelerated test and the hottest step in making its wiring, at zero pressure. The current's force isn't calculated here. Lengths are in Å, volumes in Å³, charges in e and moments in μB. Bader charges are rough, and are left out where the program found their basins unstable.", "search": {"about": "The potential tried hops of near atoms of either element into an empty site, and of two in a chain where one alone fell back. The defect had to stay within about 5 Å across, with at most three further misplaced atoms or empty sites. It sought no saddle over 7 eV. r²SCAN screened the likely hops by single points, and refined the lowest routes by climbing-image elastic bands.", "on the potential": {"forms": 32, "elastic bands": 100}, "in r²SCAN": {"single points": 4, "relaxations": 1, "elastic bands": 2}}, "effective formation energy of its lowest form, eV": {"r²SCAN": 2.27, "PBEsol": 2.44, "RPBE": 2.1, "spread": "0.34 eV, or 15% of their mean size"}, "supercell": [[-7.5379, 9.9448, 0.0], [7.5379, 9.9448, 0.0], [7.5379, 0.0, -11.2805]], "perfect crystal, in r²SCAN": {"Si": {"mean Bader charge": -1.33, "mean Bader volume": 20.18}, "Zr": {"mean Bader charge": 1.33, "mean Bader volume": 15.1}}, "forms, with energies over each method's lowest": [{"form": 1, "energy, eV": {"r²SCAN": 0.0, "PBEsol": 0.0, "RPBE": 0.0}, "in r²SCAN": {"parts": [{"part": "Zr vacancy", "neighbours": {"Si": "4 at 2.65, 1 at 2.72, 2 at 2.90", "Zr": "4 at 3.39"}, "neighbours in the perfect cell": {"Si": "5 at 2.75, 2 at 2.91", "Zr": "4 at 3.38"}, "neighbours' mean Bader charges": {"Si": -1.1, "Zr": 1.35}}], "structure": {"elements, in order": "Si48Zr47", "positions": [[-1.8845, 10.7537, -2.8201], [-1.8845, 9.1777, -0.9534], [5.6534, 10.7294, -10.3416], [5.6534, 9.1738, -8.4632], [7.5507, 15.6651, -10.3636], [7.5452, 14.1432, -8.4613], [7.5372, 5.7474, -10.3335], [7.5451, 4.1983, -8.4594], [1.8833, 10.7206, -6.5772], [1.8829, 9.1807, -4.6974], [1.8787, 10.7359, -2.8201], [1.8828, 9.1807, -0.9428], [9.4212, 10.7205, -10.3435], [9.4223, 9.1736, -8.4604], [3.7695, 15.6923, -6.5871], [3.7688, 14.1482, -4.7038], [3.7724, 15.6856, -2.8202], [3.7688, 14.1482, -0.9365], [3.7695, 5.7475, -10.3336], [3.7617, 4.1984, -8.4595], [1.8856, 10.7206, -10.3434], [1.8845, 9.1737, -8.4603], [3.7562, 5.7202, -6.557], [3.8484, 4.1757, -4.6426], [3.7813, 5.7382, -2.8201], [3.8485, 4.1756, -0.9977], [3.7562, 15.6649, -10.3637], [3.7617, 14.1432, -8.4612], [5.6534, 10.7149, -6.5803], [5.6534, 9.1738, -4.6973], [5.6535, 10.7193, -2.8201], [5.6534, 9.1739, -0.9428], [13.1913, 10.7149, -10.3404], [5.6533, 19.1186, -8.4575], [7.5373, 15.6923, -6.5871], [0.0002, 4.2035, -4.7039], [-0.0036, 5.7407, -2.8201], [0.0001, 4.2034, -0.9364], [7.5506, 5.72, -6.5569], [-0.0797, 14.1202, -4.6424], [-0.0123, 15.6828, -2.8201], [-0.0795, 14.1205, -0.9976], [9.4235, 10.7205, -6.5772], [9.4239, 9.1807, -4.6974], [1.8901, 0.7912, -2.8201], [-5.6519, 9.1807, -0.9427], [-1.8846, 10.7293, -6.5791], [-1.8845, 9.1777, -4.6868], [-1.8845, 6.4159, -0.9348], [5.6534, 13.4778, -10.3394], [5.6534, 6.4095, -8.44], [7.5346, 18.4347, -10.3417], [7.5402, 11.3896, -8.455], [7.5331, 8.505, -10.3442], [0.0023, 11.3895, -8.4657], [1.8835, 13.4823, -6.5761], [1.8749, 6.42, -4.6937], [1.9027, 13.478, -2.8201], [1.8749, 6.4199, -0.9465], [9.4213, 13.4823, -10.3446], [9.4223, 6.418, -8.4603], [3.7736, 18.4498, -6.5765], [3.7712, 11.3923, -4.6989], [-3.762, 8.4974, -2.8201], [3.7711, 11.3923, -0.9413], [3.7736, 8.505, -10.3441], [11.3044, 11.3896, -8.4658], [9.4233, 3.5375, -10.3445], [1.8845, 6.418, -8.4603], [3.7723, 8.4898, -6.5789], [3.7627, 1.438, -4.7108], [3.7594, 8.5025, -2.8201], [-3.7753, 11.3827, -0.9293], [11.3101, 8.4898, -10.3417], [3.7666, 11.3896, -8.4549], [5.6534, 13.4745, -6.5839], [5.6535, 6.4171, -4.6976], [5.6535, 13.4724, -2.8201], [-1.8844, 16.3619, -0.9426], [5.6534, 3.5297, -10.3368], [5.6534, 16.3543, -8.4806], [-0.0047, 8.505, -6.5765], [7.5357, 11.3923, -4.699], [-0.0071, 8.4973, -2.8201], [-0.0022, 1.4476, -0.9412], [7.5346, 8.4898, -6.579], [0.0062, 11.3826, -4.7109], [7.5475, 8.5024, -2.8201], [0.0062, 11.3828, -0.9295], [1.8854, 3.5375, -6.5763], [1.8939, 16.3647, -4.6937], [1.8661, 3.5333, -2.8201], [1.8939, 16.3648, -0.9465], [5.6533, 3.533, -6.5812], [5.6534, 16.3607, -4.7054]]}}}], "hops, with energies likewise": [{"hop": 1, "from form": 1, "to form": 1, "moves": ["Zr goes 3.41 Å along about ⟨212⟩, from Zr's site to Zr's site"], "saddle, eV": {"r²SCAN": 3.34, "PBEsol": 3.37, "RPBE": 3.17}, "r²SCAN Vineyard prefactor from form 1, THz": 25.0}, {"hop": 2, "from form": 1, "to form": 1, "moves": ["Zr goes 3.44 Å along about ⟨01-2⟩, from Zr's site to Zr's site"], "saddle, eV": {"r²SCAN": 4.76, "PBEsol": 4.82, "RPBE": 4.49}, "r²SCAN Vineyard prefactor from form 1, THz": 58.0}], "directions": {"along a": {"the hops in one period of r²SCAN's route, each in some orientation and sense": [1, 1], "limiting hop": {"r²SCAN": 1, "PBEsol": 1, "RPBE": 1}, "migration barrier, eV": {"r²SCAN": 3.34, "PBEsol": 3.37, "RPBE": 3.17, "spread": "0.20 eV, or 6% of their mean size"}, "activation energy, with its formation, eV": {"r²SCAN": 5.62, "PBEsol": 5.81, "RPBE": 5.27, "spread": "0.54 eV, or 10% of their mean size"}, "r²SCAN migration volume": 6.1, "rates": {"r²SCAN unstable mode, i THz": 2.7, "r²SCAN Vineyard prefactor from form 1, in the fixed cell, THz": 25.0, "prefactor with thermal expansion, as used, THz": 140.0, "log10 of the passages over one such saddle each way, per second, over the number of defects in the lowest form": {"100 °C": {"r²SCAN": -31.0, "PBEsol": -31.4, "RPBE": -28.7, "spread": 2.7}, "300 °C": {"r²SCAN": -15.2, "PBEsol": -15.5, "RPBE": -13.7, "spread": 1.8}, "400 °C": {"r²SCAN": -10.9, "PBEsol": -11.1, "RPBE": -9.6, "spread": 1.5}}}, "log10 of the defect's own diffusion coefficient at 300 °C, in cm²/s": {"r²SCAN": -30.4, "PBEsol": -30.7, "RPBE": -28.9}, "limiting saddle, in r²SCAN": {"moving atoms": [{"element": "Zr", "off the straight line": 0.0, "neighbours": {"Si": "2 at 2.50, 4 at 3.25", "Zr": "2 at 3.18, 2 at 3.20"}, "Bader charge": 1.21, "Bader volume": 17.9}], "structure": {"elements, in order": "Si48Zr47", "positions": [[-1.7057, 10.4681, -2.6999], [-1.855, 9.0844, -0.8556], [5.6829, 10.7193, -10.314], [5.6593, 9.1698, -8.4555], [7.5384, 15.6746, -10.3712], [7.5245, 14.1471, -8.4775], [7.5553, 5.7313, -10.3399], [7.5446, 4.1941, -8.4624], [1.883, 10.734, -6.5809], [1.8945, 9.2037, -4.6919], [1.9021, 10.7277, -2.7934], [1.8954, 9.167, -0.9197], [9.4358, 10.7149, -10.3233], [9.422, 9.1874, -8.4296], [3.7635, 15.6929, -6.5823], [3.7573, 14.1484, -4.7014], [3.7717, 15.6896, -2.8212], [3.7624, 14.141, -0.9419], [3.7631, 5.7474, -10.3452], [3.7395, 4.1978, -8.4868], [1.8778, 10.7231, -10.3384], [1.8672, 9.1859, -8.4608], [3.7396, 5.8327, -6.6647], [3.59, 4.4492, -4.8204], [3.7595, 5.7497, -2.8286], [3.879, 4.1087, -1.0634], [3.7623, 15.6527, -10.3676], [3.7569, 14.1451, -8.4642], [5.66, 10.721, -6.5784], [5.6507, 9.1724, -4.6991], [5.665, 10.7136, -2.8189], [5.6589, 9.1691, -0.938], [13.2035, 10.717, -10.3366], [5.6601, 19.154, -8.4333], [7.527, 15.6951, -6.6006], [-0.0175, 4.1895, -4.7269], [-0.01, 5.7136, -2.8284], [0.0015, 4.1832, -0.9394], [7.5348, 5.7107, -6.5525], [-0.1418, 14.0612, -4.6114], [-0.0152, 15.6942, -2.8208], [-0.0702, 14.139, -0.9893], [9.4926, 10.723, -6.531], [9.4377, 9.1678, -4.6996], [2.0263, 0.856, -2.9089], [-5.6503, 9.2065, -0.9678], [-1.9945, 10.8085, -6.4569], [-1.8751, 9.1675, -4.6917], [-1.8764, 6.382, -0.9329], [5.6513, 13.4707, -10.3456], [5.6685, 6.4141, -8.4681], [7.5345, 18.4402, -10.3482], [7.5531, 11.3818, -8.4461], [7.5665, 8.4828, -10.3087], [-0.02, 11.3899, -8.4358], [1.858, 13.4851, -6.5585], [1.8391, 6.4755, -4.7136], [1.8952, 13.4736, -2.8181], [1.8959, 6.3907, -0.9489], [9.4072, 13.4802, -10.3547], [9.4258, 6.4217, -8.4526], [3.777, 18.4507, -6.5716], [3.7746, 11.3922, -4.6947], [-3.7362, 8.5105, -2.817], [3.7819, 11.3859, -0.9312], [3.7539, 8.5032, -10.3327], [11.309, 11.3912, -8.4551], [9.4424, 3.5272, -10.3651], [1.8559, 6.4343, -8.492], [3.7608, 8.5352, -6.5874], [4.7112, 2.4862, -3.7603], [3.7675, 8.5113, -2.8119], [-3.7239, 11.3248, -0.915], [11.3174, 8.491, -10.3178], [3.7673, 11.388, -8.4591], [5.6405, 13.4761, -6.5891], [5.6206, 6.4067, -4.7033], [5.6478, 13.4698, -2.8256], [-1.8925, 16.356, -0.9488], [5.6551, 3.5293, -10.3417], [5.6429, 16.3709, -8.483], [-0.0114, 8.5265, -6.5714], [7.5272, 11.3883, -4.7022], [0.0454, 8.4417, -2.8068], [0.0265, 1.4321, -0.9618], [7.5284, 8.484, -6.5663], [0.0416, 11.3524, -4.6796], [7.5491, 8.5059, -2.8313], [0.0274, 11.3826, -0.9026], [1.8572, 3.5346, -6.6177], [1.8733, 16.3561, -4.689], [1.8429, 3.5649, -2.8406], [1.8941, 16.378, -0.9541], [5.6083, 3.5924, -6.6053], [5.6549, 16.3507, -4.7084]]}}}, "along b": {"the hops in one period of r²SCAN's route, each in some orientation and sense": [2, 1], "limiting hop": {"r²SCAN": 2, "PBEsol": 2, "RPBE": 2}, "migration barrier, eV": {"r²SCAN": 4.76, "PBEsol": 4.82, "RPBE": 4.49, "spread": "0.33 eV, or 7% of their mean size"}, "activation energy, with its formation, eV": {"r²SCAN": 7.04, "PBEsol": 7.26, "RPBE": 6.59, "spread": "0.66 eV, or 10% of their mean size"}, "r²SCAN migration volume": 13.0, "rates": {"r²SCAN unstable mode, i THz": 4.1, "r²SCAN Vineyard prefactor from form 1, in the fixed cell, THz": 58.0, "prefactor with thermal expansion, as used, THz": 2100.0, "log10 of the passages over one such saddle each way, per second, over the number of defects in the lowest form": {"100 °C": {"r²SCAN": -49.0, "PBEsol": -49.7, "RPBE": -45.3, "spread": 4.4}, "300 °C": {"r²SCAN": -26.5, "PBEsol": -27.0, "RPBE": -24.2, "spread": 2.8}, "400 °C": {"r²SCAN": -20.3, "PBEsol": -20.7, "RPBE": -18.3, "spread": 2.4}}}, "log10 of the defect's own diffusion coefficient at 300 °C, in cm²/s": {"r²SCAN": -41.1, "PBEsol": -41.6, "RPBE": -38.8}, "limiting saddle, in r²SCAN": {"moving atoms": [{"element": "Zr", "off the straight line": 0.0, "neighbours": {"Si": "4 at 2.53"}, "Bader charge": 1.33, "Bader volume": 16.8}], "structure": {"elements, in order": "Si48Zr47", "positions": [[-1.8845, 10.7317, -2.8203], [-1.8845, 9.1761, -0.9484], [5.6535, 10.7317, -10.3452], [5.6535, 9.158, -8.4556], [7.5606, 15.6886, -10.3517], [7.5101, 14.16, -8.4992], [7.5101, 5.7296, -10.3015], [7.5606, 4.2011, -8.4491], [1.895, 10.7011, -6.5763], [1.8923, 9.151, -4.6901], [1.8766, 10.7386, -2.8303], [1.874, 9.1884, -0.9442], [9.4107, 10.726, -10.3458], [9.4107, 9.1637, -8.455], [3.775, 15.6897, -6.5963], [3.7882, 14.1504, -4.7076], [3.7882, 15.684, -2.8127], [3.7751, 14.1448, -0.924], [3.7971, 5.7295, -10.3012], [3.7462, 4.2011, -8.4488], [1.8961, 10.726, -10.3457], [1.8961, 9.1636, -8.4551], [3.8445, 5.7348, -6.5127], [3.5542, 4.0726, -4.8557], [3.5542, 5.872, -2.6646], [3.8443, 4.2099, -1.0075], [3.7461, 15.6886, -10.3519], [3.797, 14.1602, -8.4996], [5.6534, 10.7135, -6.5719], [5.6534, 9.158, -4.7], [5.6533, 10.729, -2.8288], [5.6533, 9.1778, -0.9342], [13.1912, 10.7181, -10.3402], [5.6533, 19.1163, -8.4606], [7.5316, 15.6897, -6.5962], [-0.0194, 4.2056, -4.7075], [-0.0194, 5.7392, -2.8128], [-0.0063, 4.1999, -0.9241], [7.4622, 5.7347, -6.5127], [0.2164, 14.0159, -4.8579], [0.2164, 15.8183, -2.6623], [-0.0756, 14.1548, -1.0075], [9.4119, 10.7013, -6.5761], [9.4145, 9.151, -4.6901], [1.8923, 0.7938, -2.8302], [-5.643, 9.1886, -0.944], [-1.8846, 10.7117, -6.5861], [-1.8847, 9.1606, -4.6914], [-1.8845, 6.4107, -0.9233], [5.6535, 13.4882, -10.3644], [5.6535, 6.4015, -8.4363], [7.5463, 18.4487, -10.3297], [7.5226, 11.3825, -8.4607], [7.5226, 8.5071, -10.3401], [0.0083, 11.3857, -8.4711], [1.9748, 13.4483, -6.6507], [1.8566, 6.4025, -4.7023], [1.9119, 13.4874, -2.8182], [1.7949, 6.4408, -0.8708], [9.4169, 13.4828, -10.3464], [9.4169, 6.4068, -8.4543], [3.7719, 18.4436, -6.574], [3.7857, 11.3912, -4.7029], [-3.7522, 8.4984, -2.8174], [3.772, 11.3907, -0.9463], [3.7843, 8.5071, -10.34], [11.2984, 11.3857, -8.471], [9.4278, 3.538, -10.3465], [1.89, 6.4068, -8.4542], [3.7717, 8.4924, -6.5805], [3.7687, 1.4263, -4.714], [3.7688, 8.5184, -2.8064], [-3.7663, 11.3972, -0.9398], [11.2984, 8.5039, -10.3298], [3.7843, 11.3825, -8.4608], [5.6534, 13.479, -6.597], [5.6558, 4.9725, -3.7603], [5.6533, 13.4771, -2.8126], [-1.8847, 16.3959, -0.8908], [5.6534, 3.5252, -10.3189], [5.6534, 16.3645, -8.4819], [-0.0032, 8.4989, -6.574], [7.5211, 11.3912, -4.7028], [-0.0169, 8.4984, -2.8176], [-0.0032, 1.446, -0.9463], [7.5351, 8.4924, -6.5804], [0.0001, 11.3706, -4.7141], [7.538, 8.5188, -2.8063], [-0.0027, 11.3972, -0.9398], [1.7949, 3.504, -6.6496], [1.9117, 16.3469, -4.7021], [1.8565, 3.5422, -2.818], [1.9748, 16.3861, -0.8696], [5.6532, 3.4936, -6.6295], [5.6533, 16.3572, -4.7077]]}}}, "along c": {"the hops in one period of r²SCAN's route, each in some orientation and sense": [1, 1], "limiting hop": {"r²SCAN": 1, "PBEsol": 1, "RPBE": 1}, "energies and rates": "the same as along a", "log10 of the defect's own diffusion coefficient at 300 °C, in cm²/s": {"r²SCAN": -30.4, "PBEsol": -30.7, "RPBE": -28.9}}}, "for reference, copper's vacancy, calculated alike": {"migration barrier, eV": {"r²SCAN": 0.81, "PBEsol": 0.82, "RPBE": 0.69}, "activation energy, with its formation, eV": {"r²SCAN": 1.96, "PBEsol": 2.07, "RPBE": 1.68}}, "run_times": ["r²SCAN relaxation of the crystal, and its stresses in each functional, in our DFT code (4 atoms): 122 s on 16 vCPUs (AMD EPYC).", "r²SCAN relaxation in our DFT code (96 atoms): 13 s on 16 vCPUs (AMD EPYC).", "r²SCAN single point, with a search for lower electronic states, in our DFT code (96 atoms): 146 s on 16 vCPUs (AMD EPYC).", "PBEsol single point, with a search for lower electronic states, in our DFT code (96 atoms): 56 s on 16 vCPUs (AMD EPYC).", "RPBE single point, with a search for lower electronic states, in our DFT code (96 atoms): 65 s on 16 vCPUs (AMD EPYC).", "r²SCAN vibrations in our DFT code, 5 runs (95 to 96 atoms): 12 to 199 s each on one H200.", "search for forms and paths on a learned potential (95 atoms): 1,471 s on 16 vCPUs (AMD EPYC).", "r²SCAN single points on proposed structures in our DFT code (95 atoms): 89 s on 16 vCPUs (AMD EPYC).", "r²SCAN relaxation in our DFT code (95 atoms): 9 s on one H200.", "r²SCAN climbing-image elastic band in our DFT code, 2 runs (95 atoms): 16 to 26 s each on one H200.", "r²SCAN single point, with a search for lower electronic states, in our DFT code, 3 runs (95 atoms): 16 to 21 s each on one H200.", "PBEsol single point, with a search for lower electronic states, in our DFT code, 3 runs (95 atoms): 11 to 16 s each on one H200.", "RPBE single point, with a search for lower electronic states, in our DFT code, 3 runs (95 atoms): 12 to 22 s each on one H200."]}